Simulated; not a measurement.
{"formula": "GdSiTe3", "space_group": "R-3", "property": "effective masses", "method": {"name": "r²SCAN+rVV10 without spin–orbit coupling or phonons, as the bare bands' conductivity masses, averaged over each edge's carriers at 300 K", "program": "The DFT code and BoltzTraP2 26.3.1", "known_error": "We have no test on magnets, whose masses depend strongly on the functional."}, "notes": ["A carrier's mass is the harmonic mean over directions.", "The distance to the next band is the least at one k-point, among the states within 0.1 eV of the edge.", "The masses are averaged over magnetic domains.", "Spin–orbit coupling on its heavy atoms can change the masses markedly.", "The moments are held in their order, which a real crystal may have lost at 300 K. Another order, even of nearly the same energy, can halve or double a heavy mass.", "The remaining notes are on the crystal's structure and ground state.", "Without spin–orbit coupling, a narrow gap in r²SCAN+rVV10 of a compound of Sb, Te, Hg or Tl can be too wide as well as too narrow.", "With spin–orbit coupling a gap in r²SCAN+rVV10 is usually too narrow, so it needn't be nearer the real one than the gap without.", "r²SCAN+rVV10 can choose the wrong magnetic order, or give one to a crystal that really has none."], "caution": "The crystal's structure or ground state is in some doubt; see the notes after the results.", "structure": {"cell": {"a": 7.305, "c": 21.78}, "sites": [["Gd", "6c", 0, 0, 0.1675], ["Si", "6c", 0, 0, 0.447], ["Te", "18f", 0.0028, 0.3294, 0.5891]], "relaxed_in": "r²SCAN+rVV10", "starting_structure": "a guess, made by putting other elements into another crystal's structure, and relaxing or resizing it with learned potentials"}, "values": {"electron_mass_mₑ": 0.7, "electron_masses_by_direction_mₑ": {"in the ab plane": 0.47, "along c": 36}, "electron_density_of_states_mass_mₑ": 2.9, "effective_density_of_conduction_states_at_300_K_per_cm3": 1.3e+20, "distance_to_the_next_conduction_band_of_its_spin_eV": 0.16, "hole_mass_mₑ": 1.4, "hole_masses_by_direction_mₑ": {"in the ab plane": 2.8, "along c": 0.73}, "hole_density_of_states_mass_mₑ": 2.9, "effective_density_of_valence_states_at_300_K_per_cm3": 1.2e+20, "distance_to_the_next_valence_band_of_its_spin_eV": 0.0}, "ground_state": {"method": "r²SCAN+rVV10", "program": "dft", "energy_above_hull_meV_per_atom": 2, "magnetic_order": "antiferromagnetic"}, "notes_on_the_results": {"notes": ["The magnetic cell is twice as large as the crystal's primitive cell. That folds the bands, so the next band can be the same one, brought from another wavevector.", "The remaining notes are on the crystal's structure and ground state.", "The ground state's band edges weren't searched for again with spin–orbit coupling, so its gap with that may be too wide."]}, "run_times": {"this_property": ["r²SCAN+rVV10 single point with band energies, 7 runs (20 atoms, 64 k-points, spin-polarised): from 29 s (bands at 1 k-point) to 6.0 min (bands at 320 k-points) on 16 vCPUs (Intel Xeon), summing to 22 min.", "BoltzTraP2, band interpolation and Boltzmann transport (20 atoms, 16 bands, 798 irreducible k-points): 35 s on 4 vCPUs (AMD EPYC).", "Together these used 6.0 vCPU-hours."]}}